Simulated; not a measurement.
{"series": "Adsorption of the compounds SiX4 on amorphous SiO₂ with 4.1 Si–CH₃ per nm², beyond DFT", "what_changes": "the ligands", "about": "These values are gathered from the members' own records, and the series may have further members that aren't given here. A pair of members is compared in the methods that have both. The methods disagree on it if two put it in opposite orders, each by more than any stated margin, and it's otherwise too close to tell if one is within that margin. Signs are counted likewise. A percentage is null where the mean size is within the margin. Agreement between methods doesn't show that they're right.", "quantities": [{"quantity": "adsorption energy, in eV", "methods_and_checks": ["Plane-wave PAW DFT, with one adsorbate in a periodic slab's cell. A learned potential proposed the poses, r²SCAN+rVV10 relaxed the best, and the other functionals took its lowest structure, which they relaxed again on metals and left as it was elsewhere, so another form may be lower in them. Each value is for the lowest structure found in which the adsorbate stays whole, counted from the clean slab and the free adsorbate, and is negative for binding. A member that reacted in every start, or in effect in its lowest structure, is missing. Reactions weren't searched for and no barrier was calculated, so a member with no remark on a lower product may be only metastable too. Members can also differ in their cell, as each one's coverage shows, and unlike surfaces in their slab's thickness and in how fully they're ended. The methods beyond DFT are single points on r²SCAN+rVV10's structures. The RPA takes the whole slab and PBEsol's orbitals, and rSE adds renormalised single excitations. A CCSD(T)-corrected value is RPA+rSE's on the slab, or failing that r²SCAN+rVV10's, plus CCSD(T)'s difference from it on a capped cluster."], "members": [{"member": "SiH4", "note": "0.7 per nm²; no bond to the surface, reaching below the outermost atoms; in r²SCAN+rVV10 its class is unchecked against measurements; in CCSD(T) its class is unchecked against measurements", "CCSD(T)-corrected": -0.26, "RPA+rSE": -0.27, "RPA": -0.2, "r²SCAN+rVV10": -0.28, "rev-vdW-DF2": -0.3, "RPBE-D3": -0.31, "HSE06-D3": -0.4, "ωB97M-V": -0.34}, {"member": "SiCl4", "note": "0.7 per nm²; no bond to the surface, reaching below the outermost atoms; the search also met a lower product of a reaction, at -1.76 eV in r²SCAN+rVV10; in r²SCAN+rVV10 its class is unchecked against measurements; in CCSD(T) its class is unchecked against measurements", "CCSD(T)-corrected": -0.39, "RPA+rSE": -0.39, "RPA": -0.31, "r²SCAN+rVV10": -0.4, "rev-vdW-DF2": -0.38, "RPBE-D3": -0.43, "HSE06-D3": -0.55, "ωB97M-V": -0.46}], "agreement": {"margin": 0.05, "all methods": {"on_each_member's_sign": {"agree": 2, "disagree": 0}, "on_each_pair's_order": {"agree": 1, "disagree": 0}}, "RPA+rSE against CCSD(T)-corrected": {"on_each_member's_sign": {"agree": 2, "disagree": 0}, "on_each_pair's_order": {"agree": 1, "disagree": 0}, "mean_difference": -0.005, "mean_absolute_difference_as_percent_of_the_mean_size": 1.5, "mean_absolute_difference_in_changes_between_members_as_percent_of_their_mean_size": 7.7}, "RPA against CCSD(T)-corrected": {"on_each_member's_sign": {"agree": 2, "disagree": 0}, "on_each_pair's_order": {"agree": 1, "disagree": 0}, "mean_difference": 0.07, "mean_absolute_difference_as_percent_of_the_mean_size": 21.5, "mean_absolute_difference_in_changes_between_members_as_percent_of_their_mean_size": 15.4}, "r²SCAN+rVV10 against CCSD(T)-corrected": {"on_each_member's_sign": {"agree": 2, "disagree": 0}, "on_each_pair's_order": {"agree": 1, "disagree": 0}, "mean_difference": -0.015, "mean_absolute_difference_as_percent_of_the_mean_size": 4.6, "mean_absolute_difference_in_changes_between_members_as_percent_of_their_mean_size": 7.7}, "rev-vdW-DF2 against CCSD(T)-corrected": {"on_each_member's_sign": {"agree": 2, "disagree": 0}, "on_each_pair's_order": {"agree": 1, "disagree": 0}, "mean_difference": -0.015, "mean_absolute_difference_as_percent_of_the_mean_size": 7.7, "mean_absolute_difference_in_changes_between_members_as_percent_of_their_mean_size": 38.5}, "RPBE-D3 against CCSD(T)-corrected": {"on_each_member's_sign": {"agree": 2, "disagree": 0}, "on_each_pair's_order": {"agree": 1, "disagree": 0}, "mean_difference": -0.045, "mean_absolute_difference_as_percent_of_the_mean_size": 13.8, "mean_absolute_difference_in_changes_between_members_as_percent_of_their_mean_size": 7.7}, "HSE06-D3 against CCSD(T)-corrected": {"on_each_member's_sign": {"agree": 2, "disagree": 0}, "on_each_pair's_order": {"agree": 1, "disagree": 0}, "mean_difference": -0.15, "mean_absolute_difference_as_percent_of_the_mean_size": 46.2, "mean_absolute_difference_in_changes_between_members_as_percent_of_their_mean_size": 15.4}, "ωB97M-V against CCSD(T)-corrected": {"on_each_member's_sign": {"agree": 2, "disagree": 0}, "on_each_pair's_order": {"agree": 1, "disagree": 0}, "mean_difference": -0.075, "mean_absolute_difference_as_percent_of_the_mean_size": 23.1, "mean_absolute_difference_in_changes_between_members_as_percent_of_their_mean_size": 7.7}}}]}